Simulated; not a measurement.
{"material": "Pnnm OsAs₂(010) on Imma MgB₇(001)", "family": "junctions of semiconductors and insulators", "design": {"substrate": "MgB7", "film": "OsAs2", "fit": 1}, "method": "One abrupt interface between two stoichiometric slabs in vacuum, at 0 K, with the film strained to the substrate. Indices are on the axes of each space group's standard setting. Each crystal was relaxed beforehand in r²SCAN+rVV10 in VASP. The learned potential PET-MAD ranked its faces and endings, and with D3 chose the arrangement, and but for magnetic metals and some other magnets set the film's thinning and inner displacements and each slab's far face, which DFT holds as they are. r²SCAN+rVV10 in our DFT code (PAW, 480 eV, dipole correction) relaxed up to 6 Å on each side of the interface, and the same atoms of each slab alone, for up to three pairs of endings. The values are those of the pair with the highest work of separation less the cost of its two cuts, which is the potential's less what the bare slabs gain in DFT. Band edges are those of the unstrained bulk crystals in HSE06, plus any spin–orbit shift from r²SCAN in VASP, lined up by the atoms' potentials in each slab's middle, and followed to the interface along any field there.", "check_against_measurements": {"summary": "The valence offsets were compared with published measurements on 103 pairs, whatever face was measured, and the conduction offsets on 40, many of them derived from measured gaps. They were 0.91 and 0.93 eV off (root mean square). Half of the valence offsets were within 0.38 eV, but 19 missed by over 1 eV, and the worst by 3.9 eV. Sorted afterwards, those with a face that is said to be made neutral by a partly filled plane, or with a warning of a field, did no better than predicting no change, and those with a gap of over 6 eV were about 1.2 eV off. The work and the dipole are unchecked. About a fifth of the library was added after this comparison: most of its magnets, ordered alloys and semimetals, every crystal of over 24 atoms, and those with Pr, Nd or a noble gas.", "properties": {"valence offset": {"bar": "missed, with a mean error in a change of 0.92 eV, against a bar of 0.35 and 1.76 for predicting no change", "least_change_taken_as_resolved": "0.95 eV"}, "conduction offset": {"bar": "missed, with a mean error in a change of 0.70 eV, against a bar of 0.35 and 1.42 for predicting no change", "least_change_taken_as_resolved": "0.95 eV"}}}, "known_limit": "Our DFT code often warns that a k-mesh, which is shifted off Γ, lacks the crystal's symmetry. For 107 bulk crystals with that warning, the HSE06 gaps were within 0.1 eV of VASP's. Its effect on the slabs is untested.", "warnings": ["Only those faces of MgB₇ that have small cells were tried, so it may have one of lower energy.", "Nothing tests how far the two crystals would react in time, or whether this interface could be grown. Other faces, endings or oxygen contents can give very different values."], "caution": "Some of these results are doubtful; see the notes after them.", "substrate": {"formula": "MgB7", "space_group": "Imma", "lattice_lengths_A": [5.954, 10.416, 8.092], "face": "(001)", "cells_in_the_ending": 1, "outer_planes_before_relaxing": "Mg, B₆ at 0.7 Å, MgB₂ at 1.0 Å, B₆ at 1.7 Å (the cut goes through a plane of Mg₂, and leaves it partly filled, with Mg)", "on_the_relaxed_bare_face": "each element's outermost atom lies at a depth of 0.0 Å for Mg and 0.8 Å for B", "hse06_gap_eV": 2.15, "r2scan_rvv10_gap_without_spin_orbit_coupling_eV": 1.67, "spin_orbit_coupling_included": false, "bare_ionisation_energy_eV": 5.5, "bare_electron_affinity_eV": 3.35}, "film": {"formula": "OsAs2", "space_group": "Pnnm", "lattice_lengths_A": [5.411, 6.197, 3.027], "face": "(010)", "cells_in_the_ending": 1, "outer_planes_before_relaxing": "As, Os at 0.8 Å, As at 1.7 Å", "on_the_relaxed_bare_face": "each element's outermost atom lies at a depth of 0.0 Å for As and 1.1 Å for Os", "note": "The lattice lengths are the unstrained crystal's, and the bare levels the strained film's.", "hse06_gap_eV": 1.25, "r2scan_rvv10_gap_without_spin_orbit_coupling_eV": 0.81, "spin_orbit_coupling_included": true, "bare_ionisation_energy_eV": 5.79, "bare_electron_affinity_eV": 4.54}, "fit": "4 cells of OsAs₂(010) on 1 of MgB₇(001), with [001] along [100], in 62.0 Å² and 224 atoms; the film is strained by −1.7% and −3.8% in the plane and +1.3% along its normal", "values": {"valence_offset_eV": 0.02, "conduction_offset_eV": -0.88, "work_of_separation_J_per_m2": 2.29, "shortest_distance_across_A": 2.0, "interface_dipole_eV": 0.31, "alignment": "between types I and II, as the two valence edges are nearly level"}, "standard_errors": {}, "definitions": {"valence_offset_eV": "The film's valence edge less the substrate's.", "conduction_offset_eV": "The film's conduction edge less the substrate's.", "work_of_separation_J_per_m2": "The energy to part the interface into two relaxed slabs, with the film still strained.", "shortest_distance_across_A": "The shortest distance between an atom of the substrate and one of the film.", "interface_dipole_eV": "How far joining raises the film's levels against the substrate's, from where a common vacuum level puts them."}, "search": ["the learned potential PET-MAD, with D3's dispersion, relaxed 32 placings, and has a work of separation of 2.56 J/m² for this one", "MgB₇ ends, before relaxing and in one cell of its face, in Mg, B₆ at 0.7 Å, MgB₂ at 1.0 Å, B₆ at 1.7 Å (the cut goes through a plane of Mg₂, and leaves it partly filled, with Mg)", "OsAs₂ ends, before relaxing and in one cell of its face, in As, Os at 0.8 Å, As at 1.7 Å"], "other_endings": [], "bonding": "shortest distance across 2.00 Å (As–B, the film's atom first); contacts within 1.17 times their covalent radii and 0.7 Å of both atoms' shortest: As–B 6.4 per nm² at 2.00–2.15 Å, Os–B 4.8 per nm² at 2.33–2.50 Å, As–Mg 3.2 per nm² at 2.50–2.89 Å, Os–Mg 4.8 per nm² at 2.65–2.96 Å", "structure": {"cell_A": [[5.954, 0.0, 0.0], [0.0, 10.416, 0.0], [0.0, 0.0, 53.76]], "symbols": "Mg B B B B B B Mg B B B B B B B B B B B B B B B B Mg B B B B B B Mg Mg B B B B B B Mg B B B B B B B B B B B B B B B B Mg B B B B B B Mg Mg B B B B B B Mg B B B B B B B B B B B B B B B B Mg B B B B B B Mg Mg B B B B B B Mg B B B B B B B B B B B B B B B B Mg B B B B B B Mg As Os As As Os As As Os As As Os As As Os As As Os As As Os As As Os As As Os As As Os As As Os As As Os As As Os As As Os As As Os As As Os As As Os As As Os As As Os As As Os As As Os As As Os As As Os As As Os As As Os As As Os As As Os As As Os As As Os As As Os As As Os As As Os As", "substrate_atoms": 128, "positions_from_the_learned_potential_A": [[4.22, 2.6, 6.51], [2.98, 0.79, 7.11], [2.97, 4.41, 7.11], [2.13, 9.78, 7.28], [3.81, 5.86, 7.28], [3.81, 9.76, 7.28], [2.13, 5.84, 7.28], [0.07, 7.79, 7.37], [0.02, 3.44, 7.74], [0.02, 1.77, 7.74], [4.51, 0.82, 8.04], [1.46, 4.35, 8.02], [1.46, 0.85, 8.02], [4.5, 4.39, 8.04], [2.97, 8.66, 8.35], [2.97, 6.96, 8.35], [2.97, 1.75, 8.64], [2.97, 3.46, 8.63], [1.46, 9.61, 8.86], [4.49, 6.02, 8.86], [4.49, 9.6, 8.86], [1.46, 6.01, 8.86], [5.95, 6.73, 9.43], [5.95, 8.89, 9.43], [0.05, 2.6, 9.88], [3.9, 0.68, 9.77], [2.05, 4.53, 9.77], [2.05, 0.68, 9.76], [3.9, 4.53, 9.77], [2.98, 9.58, 9.91], [2.98, 6.04, 9.91], [1.5, 7.81, 10.51], [4.46, 7.81, 10.52], [0.0, 6.07, 11.1], [5.95, 9.55, 11.1], [5.01, 4.54, 11.2], [0.94, 0.66, 11.2], [0.94, 4.55, 11.2], [5.01, 0.66, 11.2], [2.98, 2.6, 11.43], [2.98, 8.94, 11.59], [2.98, 6.68, 11.59], [1.47, 6.02, 12.16], [4.48, 9.6, 12.16], [4.48, 6.02, 12.16], [1.47, 9.6, 12.16], [0.0, 3.48, 12.32], [5.95, 1.73, 12.32], [0.0, 6.94, 12.72], [0.0, 8.68, 12.72], [4.48, 4.39, 12.88], [1.47, 0.81, 12.88], [1.47, 4.39, 12.88], [4.48, 0.81, 12.88], [2.98, 1.48, 13.46], [2.98, 3.73, 13.46], [2.98, 7.81, 13.62], [0.93, 5.87, 13.84], [5.03, 9.75, 13.84], [5.03, 5.87, 13.84], [0.93, 9.75, 13.84], [0.0, 4.35, 13.95], [5.95, 0.86, 13.95], [4.47, 2.6, 14.55], [1.49, 2.6, 14.55], [2.98, 0.86, 15.14], [2.98, 4.35, 15.14], [2.05, 9.75, 15.25], [3.9, 5.87, 15.25], [3.9, 9.75, 15.25], [2.05, 5.87, 15.25], [5.95, 7.81, 15.47], [0.0, 3.73, 15.63], [0.0, 1.48, 15.63], [4.45, 0.81, 16.21], [1.51, 4.39, 16.21], [1.51, 0.81, 16.21], [4.45, 4.39, 16.21], [2.98, 8.68, 16.37], [2.98, 6.94, 16.37], [2.98, 1.73, 16.77], [2.98, 3.48, 16.77], [1.51, 9.6, 16.93], [4.45, 6.02, 16.93], [4.45, 9.6, 16.93], [1.51, 6.02, 16.93], [0.0, 6.68, 17.5], [5.95, 8.94, 17.5], [0.1, 2.59, 17.68], [3.89, 0.68, 17.87], [2.06, 4.54, 17.89], [2.04, 0.67, 17.9], [3.92, 4.54, 17.89], [2.96, 9.55, 17.99], [2.99, 6.06, 18.0], [1.48, 7.8, 18.58], [4.46, 7.82, 18.57], [0.04, 6.05, 19.2], [5.92, 9.58, 19.15], [5.06, 4.54, 19.33], [0.9, 0.67, 19.33], [0.99, 4.52, 19.31], [4.98, 0.7, 19.27], [3.1, 2.64, 19.44], [2.93, 8.87, 19.7], [3.01, 6.73, 19.69], [1.55, 6.03, 20.23], [4.4, 9.62, 20.13], [4.52, 6.02, 20.3], [1.43, 9.59, 20.26], [0.06, 3.46, 20.43], [5.9, 1.74, 20.46], [0.05, 6.96, 20.77], [5.87, 8.67, 20.71], [4.55, 4.38, 21.04], [1.4, 0.78, 21.05], [1.6, 4.4, 20.98], [4.34, 0.84, 20.95], [2.93, 1.63, 21.55], [3.07, 3.53, 21.58], [3.11, 7.4, 21.91], [1.05, 5.94, 21.92], [4.89, 9.75, 21.71], [5.21, 5.92, 21.96], [0.67, 9.74, 21.81], [0.13, 4.41, 21.91], [5.7, 0.83, 22.03], [1.18, 2.45, 22.56], [5.15, 1.88, 47.25], [0.69, 3.53, 46.15], [5.15, 5.34, 45.46], [0.69, 2.76, 43.97], [5.15, 6.22, 43.14], [0.69, 4.51, 42.27], [5.15, 1.88, 40.87], [0.69, 3.62, 40.01], [5.15, 5.35, 39.16], [0.68, 2.75, 37.73], [5.15, 6.22, 36.88], [0.69, 4.49, 36.02], [5.15, 1.88, 34.59], [0.69, 3.62, 33.73], [5.15, 5.35, 32.89], [0.68, 2.75, 31.45], [5.15, 6.22, 30.6], [0.69, 4.49, 29.74], [5.15, 1.9, 28.34], [0.7, 3.63, 27.49], [5.11, 5.4, 26.62], [0.81, 2.58, 25.38], [4.94, 6.19, 24.2], [0.48, 4.4, 23.91], [5.15, 7.08, 47.25], [0.69, 8.74, 46.15], [5.15, 0.13, 45.46], [0.69, 7.97, 43.97], [5.15, 1.01, 43.14], [0.69, 9.72, 42.27], [5.15, 7.09, 40.87], [0.69, 8.82, 40.01], [5.15, 0.14, 39.16], [0.68, 7.96, 37.73], [5.15, 1.01, 36.88], [0.69, 9.7, 36.02], [5.15, 7.09, 34.59], [0.69, 8.82, 33.73], [5.15, 0.14, 32.89], [0.68, 7.96, 31.45], [5.15, 1.01, 30.6], [0.69, 9.7, 29.74], [5.14, 7.1, 28.34], [0.67, 8.81, 27.45], [5.16, 0.16, 26.62], [0.56, 7.84, 25.21], [5.32, 1.01, 24.32], [0.91, 9.66, 23.76], [2.17, 1.88, 47.25], [3.66, 3.53, 46.15], [2.17, 5.34, 45.46], [3.66, 2.76, 43.97], [2.17, 6.22, 43.14], [3.66, 4.51, 42.27], [2.18, 1.88, 40.87], [3.67, 3.62, 40.01], [2.17, 5.35, 39.16], [3.66, 2.75, 37.73], [2.17, 6.22, 36.88], [3.66, 4.49, 36.02], [2.18, 1.88, 34.59], [3.67, 3.62, 33.73], [2.17, 5.35, 32.89], [3.66, 2.75, 31.45], [2.17, 6.22, 30.6], [3.66, 4.49, 29.74], [2.19, 1.91, 28.35], [3.68, 3.64, 27.45], [2.16, 5.39, 26.57], [3.78, 2.75, 25.18], [2.0, 6.21, 24.14], [3.41, 4.4, 23.47], [2.17, 7.08, 47.25], [3.66, 8.74, 46.15], [2.17, 0.13, 45.46], [3.66, 7.97, 43.97], [2.17, 1.01, 43.14], [3.66, 9.72, 42.27], [2.18, 7.09, 40.87], [3.67, 8.82, 40.01], [2.17, 0.14, 39.16], [3.66, 7.96, 37.73], [2.17, 1.01, 36.88], [3.66, 9.7, 36.02], [2.18, 7.09, 34.59], [3.67, 8.82, 33.73], [2.17, 0.14, 32.89], [3.66, 7.96, 31.45], [2.17, 1.01, 30.6], [3.66, 9.7, 29.74], [2.17, 7.08, 28.31], [3.65, 8.82, 27.44], [2.2, 0.16, 26.65], [3.56, 7.91, 25.14], [2.39, 1.0, 24.39], [3.82, 9.69, 23.5]], "relaxed_positions_A": [[4.22, 2.6, 6.51], [2.98, 0.79, 7.11], [2.97, 4.41, 7.11], [2.13, 9.78, 7.28], [3.81, 5.86, 7.28], [3.81, 9.76, 7.28], [2.13, 5.84, 7.28], [0.07, 7.79, 7.37], [0.02, 3.44, 7.74], [0.02, 1.77, 7.74], [4.51, 0.82, 8.04], [1.46, 4.35, 8.02], [1.46, 0.85, 8.02], [4.5, 4.39, 8.04], [2.97, 8.66, 8.35], [2.97, 6.96, 8.35], [2.97, 1.75, 8.64], [2.97, 3.46, 8.63], [1.46, 9.61, 8.86], [4.49, 6.02, 8.86], [4.49, 9.6, 8.86], [1.46, 6.01, 8.86], [5.95, 6.73, 9.43], [5.95, 8.89, 9.43], [0.05, 2.6, 9.88], [3.9, 0.68, 9.77], [2.05, 4.53, 9.77], [2.05, 0.68, 9.76], [3.9, 4.53, 9.77], [2.98, 9.58, 9.91], [2.98, 6.04, 9.91], [1.5, 7.81, 10.51], [4.46, 7.81, 10.52], [0.0, 6.07, 11.1], [5.95, 9.55, 11.1], [5.01, 4.54, 11.2], [0.94, 0.66, 11.2], [0.94, 4.55, 11.2], [5.01, 0.66, 11.2], [2.98, 2.6, 11.43], [2.98, 8.94, 11.59], [2.98, 6.68, 11.59], [1.47, 6.02, 12.16], [4.48, 9.6, 12.16], [4.48, 6.02, 12.16], [1.47, 9.6, 12.16], [0.0, 3.48, 12.32], [5.95, 1.73, 12.32], [0.0, 6.94, 12.72], [0.0, 8.68, 12.72], [4.48, 4.39, 12.88], [1.47, 0.81, 12.88], [1.47, 4.39, 12.88], [4.48, 0.81, 12.88], [2.98, 1.48, 13.46], [2.98, 3.73, 13.46], [2.98, 7.81, 13.62], [0.93, 5.87, 13.84], [5.03, 9.75, 13.84], [5.03, 5.87, 13.84], [0.93, 9.75, 13.84], [0.0, 4.35, 13.95], [5.95, 0.86, 13.95], [4.47, 2.6, 14.55], [1.49, 2.6, 14.55], [2.98, 0.86, 15.14], [2.98, 4.35, 15.14], [2.05, 9.75, 15.25], [3.9, 5.87, 15.25], [3.9, 9.75, 15.25], [2.05, 5.87, 15.25], [5.95, 7.81, 15.47], [0.0, 3.73, 15.63], [0.0, 1.48, 15.63], [4.45, 0.81, 16.21], [1.51, 4.39, 16.21], [1.51, 0.81, 16.21], [4.45, 4.39, 16.21], [2.98, 8.68, 16.37], [2.98, 6.94, 16.37], [2.98, 1.73, 16.77], [2.98, 3.48, 16.77], [1.51, 9.6, 16.93], [4.45, 6.02, 16.93], [4.45, 9.6, 16.93], [1.51, 6.02, 16.93], [0.0, 6.68, 17.5], [5.95, 8.94, 17.5], [0.11, 2.59, 17.67], [3.89, 0.67, 17.87], [2.06, 4.54, 17.89], [2.04, 0.67, 17.9], [3.92, 4.54, 17.9], [2.95, 9.55, 17.99], [3.0, 6.07, 18.0], [1.48, 7.81, 18.6], [4.47, 7.82, 18.6], [0.04, 6.06, 19.2], [5.92, 9.59, 19.16], [5.06, 4.54, 19.34], [0.89, 0.68, 19.34], [0.99, 4.53, 19.32], [4.98, 0.71, 19.28], [3.14, 2.64, 19.44], [2.93, 8.9, 19.69], [3.02, 6.71, 19.68], [1.55, 6.03, 20.24], [4.39, 9.63, 20.15], [4.53, 6.01, 20.3], [1.44, 9.6, 20.28], [0.05, 3.47, 20.44], [5.89, 1.75, 20.46], [0.05, 6.96, 20.78], [5.88, 8.68, 20.73], [4.55, 4.37, 21.05], [1.41, 0.81, 21.05], [1.61, 4.4, 21.01], [4.34, 0.86, 20.95], [2.93, 1.65, 21.56], [3.07, 3.54, 21.6], [3.15, 7.33, 21.92], [1.04, 5.95, 21.93], [4.9, 9.78, 21.73], [5.21, 5.93, 21.99], [0.67, 9.77, 21.84], [0.14, 4.42, 21.93], [5.69, 0.86, 22.06], [1.19, 2.43, 22.61], [5.14, 1.86, 47.36], [0.67, 3.51, 46.25], [5.14, 5.32, 45.56], [0.67, 2.74, 44.08], [5.14, 6.2, 43.25], [0.68, 4.49, 42.38], [5.14, 1.87, 40.98], [0.68, 3.6, 40.12], [5.14, 5.33, 39.27], [0.67, 2.73, 37.83], [5.14, 6.21, 36.98], [0.68, 4.47, 36.12], [5.14, 1.87, 34.7], [0.68, 3.6, 33.84], [5.14, 5.33, 32.99], [0.67, 2.73, 31.56], [5.14, 6.21, 30.71], [0.68, 4.47, 29.85], [5.14, 1.87, 28.43], [0.69, 3.62, 27.6], [5.1, 5.38, 26.7], [0.78, 2.61, 25.46], [4.94, 6.18, 24.29], [0.47, 4.4, 23.96], [5.14, 7.07, 47.36], [0.67, 8.72, 46.25], [5.14, 0.11, 45.56], [0.67, 7.95, 44.08], [5.14, 0.99, 43.25], [0.68, 9.7, 42.38], [5.14, 7.08, 40.98], [0.68, 8.81, 40.12], [5.14, 0.13, 39.27], [0.67, 7.94, 37.83], [5.14, 1.0, 36.98], [0.68, 9.68, 36.12], [5.14, 7.08, 34.7], [0.68, 8.81, 33.84], [5.14, 0.13, 32.99], [0.67, 7.94, 31.56], [5.14, 1.0, 30.71], [0.68, 9.68, 29.85], [5.13, 7.08, 28.43], [0.66, 8.79, 27.56], [5.15, 0.13, 26.72], [0.57, 7.83, 25.29], [5.32, 0.99, 24.43], [0.9, 9.64, 23.82], [2.16, 1.86, 47.36], [3.65, 3.51, 46.25], [2.16, 5.32, 45.56], [3.65, 2.74, 44.08], [2.16, 6.2, 43.25], [3.65, 4.49, 42.38], [2.16, 1.87, 40.98], [3.65, 3.6, 40.12], [2.16, 5.33, 39.27], [3.65, 2.73, 37.83], [2.16, 6.21, 36.98], [3.65, 4.47, 36.12], [2.16, 1.87, 34.7], [3.65, 3.6, 33.84], [2.16, 5.33, 32.99], [3.65, 2.73, 31.56], [2.16, 6.21, 30.71], [3.65, 4.47, 29.85], [2.18, 1.88, 28.45], [3.67, 3.62, 27.56], [2.15, 5.37, 26.67], [3.75, 2.74, 25.27], [2.0, 6.2, 24.23], [3.42, 4.38, 23.55], [2.16, 7.07, 47.36], [3.65, 8.72, 46.25], [2.16, 0.11, 45.56], [3.65, 7.95, 44.08], [2.16, 0.99, 43.25], [3.65, 9.7, 42.38], [2.16, 7.08, 40.98], [3.65, 8.81, 40.12], [2.16, 0.13, 39.27], [3.65, 7.94, 37.83], [2.16, 1.0, 36.98], [3.65, 9.68, 36.12], [2.16, 7.08, 34.7], [3.65, 8.81, 33.84], [2.16, 0.13, 32.99], [3.65, 7.94, 31.56], [2.16, 1.0, 30.71], [3.65, 9.68, 29.85], [2.16, 7.06, 28.41], [3.64, 8.8, 27.55], [2.18, 0.14, 26.75], [3.57, 7.94, 25.18], [2.34, 0.99, 24.51], [3.81, 9.73, 23.57]], "largest_force_eV_per_A": 0.061}, "notes_on_the_results": {"warnings": ["Alone, the slab of MgB₇ has states deep in its gap, as a face that isn't fully reconstructed does. Its bare levels, the dipole and the work may therefore be far from a real surface's, and so may the line-up where the crystals hardly bond."]}, "run_times": ["structure search with the learned potential PET-MAD and D3 (224 atoms): 573 s on 16 vCPUs (AMD EPYC).", "r²SCAN+rVV10 potentials and edges of a bulk crystal in our DFT code, 2 runs (6 to 32 atoms): 11 s each on 16 vCPUs (Intel Xeon).", "HSE06 band edges of a bulk crystal in our DFT code, 2 runs (6 to 32 atoms): 9 to 22 s each on 16 vCPUs (AMD EPYC, Intel Xeon).", "r²SCAN+rVV10 relaxation of a slab in our DFT code, 3 runs (96 to 224 atoms): 169 to 1,754 s each on 16 vCPUs (AMD EPYC, Intel Xeon).", "r²SCAN+rVV10 single point of a slab in our DFT code, 3 runs (96 to 224 atoms): 21 to 340 s each on 16 vCPUs (AMD EPYC, Intel Xeon)."]}